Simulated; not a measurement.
{"material": "C2/c Pd₅B₂(100) on Pm-3m SrTiO₃(110)", "family": "metals on semiconductors and insulators", "design": {"substrate": "SrTiO3", "film": "Pd5B2", "fit": 1}, "method": "One abrupt interface between two stoichiometric slabs in vacuum, at 0 K, with the film strained to the substrate. Indices are on the axes of each space group's standard setting. Each crystal was relaxed beforehand in r²SCAN+rVV10 in VASP. The learned potential PET-MAD ranked its faces and endings, and with D3 chose the arrangement, and but for magnetic metals and some other magnets set the film's thinning and inner displacements and each slab's far face, which DFT holds as they are. r²SCAN+rVV10 in our DFT code (PAW, 480 eV, dipole correction) relaxed up to 6 Å on each side of the interface, and the same atoms of each slab alone, for up to three pairs of endings. The values are those of the pair with the highest work of separation less the cost of its two cuts, which is the potential's less what the bare slabs gain in DFT. Band edges are those of the unstrained bulk crystals in HSE06, plus any spin–orbit shift from r²SCAN in VASP, lined up by the atoms' potentials in each slab's middle, and followed to the interface along any field there.", "check_against_measurements": {"summary": "The barriers were compared with published measurements on 249 pairs, whatever face was measured and with a pair's two barriers related by its measured gap, and were 0.45 eV off for electrons and 0.53 for holes (root mean square), with the largest misses on wide gaps. Their differences between two substrates under one metal beat predicting none, though for electrons only narrowly without the gaps of over 5 eV, but those between two metals on one substrate didn't: they were 0.44 eV off against 0.38, though 70% of those measured at 0.2 eV or more had the right sign. The works were compared with those of 62 pairs, mostly from liquid drops on ceramics or glass and then raised by 28% (the median by which the solid metals' calculated surface energies exceed their liquids' measured surface tensions), and were 0.76 J/m² too high on average, most of all on nitrides, SiC and diamond, and their differences were worse than predicting none (1.04 against 0.54 J/m²). The dipole is unchecked. Where two metals' barriers were calculated to differ by 0.65 eV or more, the measured difference was typically a third of that, so a ranking of metals is the calculation's, and may not hold in real contacts. The 25 electron barriers that were calculated at 0.6 eV or less, with 1.5 eV or more for holes, were 0.5 eV too low on average. About a fifth of the library was added after this comparison: most of its magnets, ordered alloys and semimetals, every crystal of over 24 atoms, and those with Pr, Nd or a noble gas. Eleven electron barriers with those metals, seven of them Cr's, were then 0.77 eV off, or 0.43 without Cr on BN, which was 2.2 eV too low. Three more were stopped unfinished.", "properties": {"electron barrier": {"bar": "missed, with an error in a change of substrate of 0.63 eV, against a bar of 0.40 and 1.31 for predicting no change", "least_change_taken_as_resolved": "0.65 eV"}, "hole barrier": {"bar": "missed, with an error in a change of substrate of 0.80 eV, against a bar of 0.40 and 1.71 for predicting no change", "least_change_taken_as_resolved": "0.8 eV"}}, "failed": {"a barrier's change between two metals on one substrate": "an error of 0.44 eV, against a bar of 0.40 and 0.38 for predicting no change", "work of separation": "an error in a change of 1.04 J/m², against a bar of 0.45 and 0.54 for predicting no change"}}, "known_limit": "Against measurements of liquid metals on crystals with a gap, this method's works of separation did worse than predicting no change. They are those of ideal, clean faces, and can be many times the measured ones, above all on diamond, SiC and nitrides.", "warnings": ["Nothing tests how far the two crystals would react in time, or whether this interface could be grown. Other faces, endings or oxygen contents can give very different values."], "caution": "Some of these results are doubtful; see the notes after them.", "substrate": {"formula": "SrTiO3", "space_group": "Pm-3m", "lattice_lengths_A": [3.902, 3.902, 3.902], "face": "(110)", "cells_in_the_ending": 1, "outer_planes_before_relaxing": "O, SrTiO at 1.4 Å, O₂ at 2.8 Å (the cut goes through a plane of O₂, and leaves it partly filled, with O)", "on_the_relaxed_bare_face": "each element's outermost atom lies at a depth of 0.0 Å for O, 1.0 Å for Ti and 1.0 Å for Sr", "hse06_gap_eV": 3.34, "r2scan_rvv10_gap_without_spin_orbit_coupling_eV": 2.27, "spin_orbit_coupling_included": true, "bare_ionisation_energy_eV": 7.16, "bare_electron_affinity_eV": 3.83}, "film": {"formula": "Pd5B2", "space_group": "C2/c", "lattice_lengths_A": [12.818, 4.963, 5.477], "face": "(100)", "cells_in_the_ending": 1, "outer_planes_before_relaxing": "Pd₂B₂, Pd₂ at 1.5 Å, Pd₂ at 2.4 Å", "on_the_relaxed_bare_face": "each element's outermost atom lies at a depth of 0.0 Å for Pd and 0.4 Å for B", "note": "The lattice lengths are the unstrained crystal's, and the bare levels the strained film's.", "bare_work_function_eV": 4.88}, "fit": "3 cells of Pd₅B₂(100) on 4 of SrTiO₃(110), with [001] along [1-10], in 86.1 Å² and 224 atoms; the film is strained by +4.8% and +0.8% in the plane and −2.3% along its normal", "values": {"electron_barrier_eV": 0.15, "hole_barrier_eV": 3.19, "work_of_separation_J_per_m2": 1.26, "shortest_distance_across_A": 1.35, "interface_dipole_eV": 0.9}, "standard_errors": {"electron_barrier_eV": 0.2, "hole_barrier_eV": 0.2, "interface_dipole_eV": 0.2}, "definitions": {"electron_barrier_eV": "The substrate's conduction edge less the Fermi level.", "hole_barrier_eV": "The Fermi level less the substrate's valence edge.", "work_of_separation_J_per_m2": "The energy to part the interface into two relaxed slabs, with the film still strained.", "shortest_distance_across_A": "The shortest distance between an atom of the substrate and one of the film.", "interface_dipole_eV": "How far joining raises the film's levels against the substrate's, from where a common vacuum level puts them.", "standard_errors": "Rough allowances for tied endings, a field in a slab, charge in r²SCAN's bands or a semimetal's gap on the k-mesh. They aren't statistical, and leave out the method's own error."}, "search": ["the learned potential PET-MAD, with D3's dispersion, relaxed 48 placings of 3 pairs of endings, and has a work of separation of 1.34 J/m² for this one", "SrTiO₃ ends, before relaxing and in one cell of its face, in O, SrTiO at 1.4 Å, O₂ at 2.8 Å (the cut goes through a plane of O₂, and leaves it partly filled, with O)", "Pd₅B₂ ends, before relaxing and in one cell of its face, in Pd₂B₂, Pd₂ at 1.5 Å, Pd₂ at 2.4 Å"], "other_endings": ["in the same DFT with Pd₅B₂ ending in Pd₂, Pd₂B₂ at 1.3 Å, Pd₂ at 2.7 Å, which ranks 0.15 J/m² behind: electron barrier 0.27 eV, hole barrier 3.07 eV, dipole +0.53 eV and work of separation 1.08 J/m², with a bare work function of 4.62 eV for Pd₅B₂ and Pd–O nearest across (its joined cell's furthest atom, of Pd, moved 1.18 Å; less sure, for charge in r²SCAN's own bands and the start of a reaction or of mixing)", "in the same DFT with Pd₅B₂ ending in Pd₂, Pd₂B₂ at 1.4 Å, Pd₂ at 2.7 Å, which ranks 0.25 J/m² behind: electron barrier 0.26 eV, hole barrier 3.07 eV, dipole +0.28 eV and work of separation 1.05 J/m², with a bare work function of 4.37 eV for Pd₅B₂ and Pd–O nearest across (its joined cell's furthest atom, of Pd, moved 1.05 Å; less sure, for charge in r²SCAN's own bands)"], "bonding": "shortest distance across 1.35 Å (B–O, the film's atom first); contacts within 1.17 times their covalent radii and 0.7 Å of both atoms' shortest: B–O 2.3 per nm² at 1.35–1.36 Å, Pd–O 2.3 per nm² at 2.12–2.17 Å, Pd–Ti 2.3 per nm² at 3.04–3.09 Å, Pd–Sr 3.5 per nm² at 3.06–3.68 Å", "structure": {"cell_A": [[0.0, 5.518, 0.0], [-15.608, 0.0, 0.0], [0.0, 0.0, 44.8]], "symbols": "O Sr Ti O O O Sr Ti O O O Sr Ti O O O Sr Ti O O O Sr Ti O O O Sr Ti O O O Sr Ti O O O Sr Ti O O O Sr Ti O O O Sr Ti O O O Sr Ti O O O Sr Ti O O O Sr Ti O O O Sr Ti O O O Sr Ti O O O Sr Ti O O O Sr Ti O O O Sr Ti O O O Sr Ti O O O Sr Ti O O O Sr Ti O O O Sr Ti O O O Sr Ti O O O Sr Ti O O O Sr Ti O O O Sr Ti O O O Sr Ti O O O Sr Ti O O Pd Pd Pd Pd B B Pd Pd Pd Pd B B Pd Pd Pd Pd Pd Pd B B Pd Pd Pd Pd B B Pd Pd Pd Pd Pd Pd B B Pd Pd Pd Pd B B Pd Pd Pd Pd Pd Pd B B Pd Pd Pd Pd B B Pd Pd Pd Pd Pd Pd B B Pd Pd Pd Pd B B Pd Pd Pd Pd Pd Pd B B Pd Pd Pd Pd B B Pd Pd", "substrate_atoms": 140, "positions_from_the_learned_potential_A": [[-9.75, 4.44, 6.68], [-11.7, 0.07, 7.77], [-9.75, 3.03, 7.71], [-11.7, 2.6, 7.59], [-9.75, 1.2, 9.0], [-9.76, 3.96, 9.26], [-11.7, 2.79, 10.54], [-9.75, 0.07, 10.49], [-11.71, 5.5, 10.5], [-9.76, 4.14, 11.88], [-9.76, 1.38, 11.88], [-11.71, 0.0, 13.26], [-9.76, 2.76, 13.26], [-11.71, 2.76, 13.26], [-9.76, 1.38, 14.64], [-9.76, 4.14, 14.64], [-11.71, 2.76, 16.02], [-9.76, 0.0, 16.02], [-11.71, 0.0, 16.02], [-9.76, 4.14, 17.4], [-9.76, 1.38, 17.4], [-11.71, 0.0, 18.78], [-9.76, 2.76, 18.78], [-11.71, 2.76, 18.78], [-9.77, 1.43, 20.28], [-9.81, 4.21, 20.08], [-11.7, 2.77, 21.46], [-9.72, 0.01, 21.57], [-11.74, 0.0, 21.64], [-9.76, 3.82, 22.64], [-9.68, 1.07, 23.14], [-11.71, 0.05, 24.29], [-9.74, 2.87, 24.19], [-11.73, 2.56, 24.23], [-9.85, 4.32, 25.18], [-5.85, 4.44, 6.68], [-7.8, 0.07, 7.77], [-5.85, 3.03, 7.71], [-7.8, 2.6, 7.59], [-5.85, 1.2, 9.0], [-5.85, 3.96, 9.26], [-7.8, 2.79, 10.54], [-5.85, 0.07, 10.49], [-7.8, 5.5, 10.5], [-5.85, 4.14, 11.88], [-5.85, 1.38, 11.88], [-7.8, 0.0, 13.26], [-5.85, 2.76, 13.26], [-7.8, 2.76, 13.26], [-5.85, 1.38, 14.64], [-5.85, 4.14, 14.64], [-7.8, 2.76, 16.02], [-5.85, 0.0, 16.02], [-7.8, 0.0, 16.02], [-5.85, 4.14, 17.4], [-5.85, 1.38, 17.4], [-7.8, 0.0, 18.78], [-5.85, 2.76, 18.78], [-7.8, 2.76, 18.78], [-5.84, 1.41, 20.26], [-5.81, 4.17, 20.11], [-7.78, 2.75, 21.5], [-5.89, 0.02, 21.57], [-7.8, 5.44, 21.5], [-5.78, 3.88, 22.72], [-5.9, 1.11, 23.12], [-7.79, 0.07, 24.69], [-5.86, 2.91, 24.26], [-7.79, 2.65, 24.33], [-5.78, 4.31, 25.33], [-1.95, 4.44, 6.68], [-3.9, 0.07, 7.77], [-1.95, 3.03, 7.71], [-3.9, 2.6, 7.59], [-1.95, 1.2, 9.0], [-1.95, 3.96, 9.26], [-3.9, 2.79, 10.54], [-1.95, 0.07, 10.49], [-3.9, 5.5, 10.5], [-1.95, 4.14, 11.88], [-1.95, 1.38, 11.88], [-3.9, 0.0, 13.26], [-1.95, 2.76, 13.26], [-3.9, 2.76, 13.26], [-1.95, 1.38, 14.64], [-1.95, 4.14, 14.64], [-3.9, 2.76, 16.02], [-1.95, 0.0, 16.02], [-3.9, 0.0, 16.02], [-1.95, 4.14, 17.4], [-1.95, 1.38, 17.4], [-3.9, 0.0, 18.78], [-1.95, 2.76, 18.78], [-3.9, 2.76, 18.78], [-1.92, 1.43, 20.26], [-1.95, 4.18, 20.16], [-3.93, 2.76, 21.45], [-1.95, 0.01, 21.5], [-3.87, 0.02, 21.59], [-1.97, 3.97, 22.85], [-1.88, 1.2, 23.15], [-3.91, 0.01, 24.22], [-1.94, 2.78, 24.19], [-3.88, 2.54, 24.37], [-2.11, 4.31, 25.54], [-13.65, 4.44, 6.68], [-15.61, 0.07, 7.77], [-13.66, 3.03, 7.71], [-15.61, 2.6, 7.59], [-13.66, 1.2, 9.0], [-13.66, 3.96, 9.26], [-15.61, 2.79, 10.54], [-13.66, 0.07, 10.49], [-15.61, 5.5, 10.5], [-13.66, 4.14, 11.88], [-13.66, 1.38, 11.88], [0.0, 0.0, 13.26], [-13.66, 2.76, 13.26], [0.0, 2.76, 13.26], [-13.66, 1.38, 14.64], [-13.66, 4.14, 14.64], [0.0, 2.76, 16.02], [-13.66, 0.0, 16.02], [0.0, 0.0, 16.02], [-13.66, 4.14, 17.4], [-13.66, 1.38, 17.4], [0.0, 0.0, 18.78], [-13.66, 2.76, 18.78], [0.0, 2.76, 18.78], [-13.67, 1.41, 20.25], [-13.65, 4.16, 20.18], [-15.59, 2.75, 21.5], [-13.66, 5.52, 21.53], [-0.01, 5.47, 21.57], [-13.71, 4.01, 22.9], [-13.77, 1.23, 23.14], [-15.59, 5.48, 24.33], [-13.61, 2.77, 24.22], [-0.04, 2.73, 24.44], [-13.45, 4.33, 25.54], [-6.54, 4.23, 38.11], [-2.01, 1.47, 38.12], [-4.67, 2.3, 37.14], [-3.87, 5.05, 37.14], [-5.83, 0.44, 36.9], [-2.72, 3.2, 36.89], [-6.54, 4.52, 35.52], [-1.96, 1.76, 35.52], [-4.56, 0.82, 34.72], [-3.95, 3.58, 34.72], [-5.37, 4.79, 33.51], [-3.15, 2.03, 33.5], [-6.37, 2.9, 33.21], [-2.14, 0.14, 33.21], [-3.92, 3.67, 32.04], [-4.6, 0.91, 32.04], [-2.18, 1.71, 30.81], [-6.4, 4.49, 30.78], [-3.21, 5.3, 30.65], [-5.36, 2.59, 30.73], [-3.94, 3.74, 29.41], [-4.73, 1.03, 29.42], [-2.28, 0.24, 28.29], [-6.53, 2.99, 28.28], [-2.49, 4.26, 26.83], [-5.66, 1.24, 27.5], [-3.92, 2.21, 26.98], [-4.78, 4.93, 27.14], [-11.74, 4.23, 38.11], [-7.22, 1.47, 38.12], [-9.87, 2.3, 37.14], [-9.07, 5.05, 37.14], [-11.03, 0.44, 36.9], [-7.92, 3.2, 36.89], [-11.75, 4.52, 35.52], [-7.16, 1.76, 35.52], [-9.76, 0.82, 34.72], [-9.15, 3.58, 34.72], [-10.57, 4.79, 33.51], [-8.35, 2.03, 33.5], [-11.57, 2.9, 33.21], [-7.35, 0.14, 33.21], [-9.12, 3.67, 32.04], [-9.8, 0.91, 32.04], [-7.37, 1.74, 30.79], [-11.66, 4.47, 30.74], [-8.38, 5.36, 30.75], [-10.65, 2.58, 30.89], [-9.21, 3.88, 29.46], [-10.0, 1.14, 29.44], [-7.37, 0.27, 28.27], [-11.93, 3.03, 28.1], [-8.22, 4.02, 27.68], [-10.96, 1.32, 27.56], [-9.06, 2.22, 27.07], [-10.08, 5.03, 27.15], [-1.34, 4.23, 38.11], [-12.42, 1.47, 38.12], [-15.08, 2.3, 37.14], [-14.28, 5.05, 37.14], [-0.62, 0.44, 36.9], [-13.12, 3.2, 36.89], [-1.34, 4.52, 35.52], [-12.37, 1.76, 35.52], [-14.96, 0.82, 34.72], [-14.35, 3.58, 34.72], [-0.16, 4.79, 33.51], [-13.56, 2.03, 33.5], [-1.17, 2.9, 33.21], [-12.55, 0.14, 33.21], [-14.32, 3.67, 32.04], [-15.0, 0.91, 32.04], [-12.61, 1.71, 30.77], [-1.21, 4.47, 30.75], [-13.65, 5.31, 30.62], [-0.18, 2.59, 30.79], [-14.32, 3.71, 29.4], [-15.2, 1.05, 29.45], [-12.66, 0.23, 28.19], [-1.51, 2.97, 28.26], [-13.37, 4.17, 26.89], [-0.58, 1.3, 27.56], [-14.34, 2.08, 26.98], [-15.45, 4.92, 27.3]], "relaxed_positions_A": [[-9.75, 4.44, 6.68], [-11.7, 0.07, 7.77], [-9.75, 3.03, 7.71], [-11.7, 2.6, 7.59], [-9.75, 1.2, 9.0], [-9.76, 3.96, 9.26], [-11.7, 2.79, 10.54], [-9.75, 0.07, 10.49], [-11.71, 5.5, 10.5], [-9.76, 4.14, 11.88], [-9.76, 1.38, 11.88], [-11.71, 0.0, 13.26], [-9.76, 2.76, 13.26], [-11.71, 2.76, 13.26], [-9.76, 1.38, 14.64], [-9.76, 4.14, 14.64], [-11.71, 2.76, 16.02], [-9.76, 0.0, 16.02], [-11.71, 0.0, 16.02], [-9.76, 4.14, 17.4], [-9.76, 1.38, 17.4], [-11.71, 0.0, 18.78], [-9.76, 2.76, 18.78], [-11.71, 2.76, 18.78], [-9.76, 1.43, 20.27], [-9.81, 4.2, 20.07], [-11.68, 2.76, 21.45], [-9.71, 0.0, 21.57], [-11.73, 0.01, 21.62], [-9.75, 3.81, 22.63], [-9.66, 1.07, 23.13], [-11.69, 0.05, 24.27], [-9.73, 2.88, 24.19], [-11.71, 2.56, 24.21], [-9.84, 4.36, 25.15], [-5.85, 4.44, 6.68], [-7.8, 0.07, 7.77], [-5.85, 3.03, 7.71], [-7.8, 2.6, 7.59], [-5.85, 1.2, 9.0], [-5.85, 3.96, 9.26], [-7.8, 2.79, 10.54], [-5.85, 0.07, 10.49], [-7.8, 5.5, 10.5], [-5.85, 4.14, 11.88], [-5.85, 1.38, 11.88], [-7.8, 0.0, 13.26], [-5.85, 2.76, 13.26], [-7.8, 2.76, 13.26], [-5.85, 1.38, 14.64], [-5.85, 4.14, 14.64], [-7.8, 2.76, 16.02], [-5.85, 0.0, 16.02], [-7.8, 0.0, 16.02], [-5.85, 4.14, 17.4], [-5.85, 1.38, 17.4], [-7.8, 0.0, 18.78], [-5.85, 2.76, 18.78], [-7.8, 2.76, 18.78], [-5.84, 1.41, 20.25], [-5.8, 4.17, 20.1], [-7.77, 2.73, 21.5], [-5.88, 0.01, 21.57], [-7.79, 5.43, 21.48], [-5.77, 3.86, 22.72], [-5.91, 1.1, 23.12], [-7.78, 0.08, 24.69], [-5.85, 2.91, 24.27], [-7.78, 2.66, 24.34], [-5.78, 4.35, 25.29], [-1.95, 4.44, 6.68], [-3.9, 0.07, 7.77], [-1.95, 3.03, 7.71], [-3.9, 2.6, 7.59], [-1.95, 1.2, 9.0], [-1.95, 3.96, 9.26], [-3.9, 2.79, 10.54], [-1.95, 0.07, 10.49], [-3.9, 5.5, 10.5], [-1.95, 4.14, 11.88], [-1.95, 1.38, 11.88], [-3.9, 0.0, 13.26], [-1.95, 2.76, 13.26], [-3.9, 2.76, 13.26], [-1.95, 1.38, 14.64], [-1.95, 4.14, 14.64], [-3.9, 2.76, 16.02], [-1.95, 0.0, 16.02], [-3.9, 0.0, 16.02], [-1.95, 4.14, 17.4], [-1.95, 1.38, 17.4], [-3.9, 0.0, 18.78], [-1.95, 2.76, 18.78], [-3.9, 2.76, 18.78], [-1.92, 1.43, 20.27], [-1.95, 4.18, 20.15], [-3.93, 2.75, 21.45], [-1.95, 0.0, 21.51], [-3.87, 0.03, 21.58], [-1.99, 3.95, 22.85], [-1.87, 1.18, 23.17], [-3.91, 0.0, 24.2], [-1.94, 2.78, 24.2], [-3.88, 2.52, 24.39], [-2.11, 4.29, 25.54], [-13.65, 4.44, 6.68], [-15.61, 0.07, 7.77], [-13.66, 3.03, 7.71], [-15.61, 2.6, 7.59], [-13.66, 1.2, 9.0], [-13.66, 3.96, 9.26], [-15.61, 2.79, 10.54], [-13.66, 0.07, 10.49], [-15.61, 5.5, 10.5], [-13.66, 4.14, 11.88], [-13.66, 1.38, 11.88], [0.0, 0.0, 13.26], [-13.66, 2.76, 13.26], [0.0, 2.76, 13.26], [-13.66, 1.38, 14.64], [-13.66, 4.14, 14.64], [0.0, 2.76, 16.02], [-13.66, 0.0, 16.02], [0.0, 0.0, 16.02], [-13.66, 4.14, 17.4], [-13.66, 1.38, 17.4], [0.0, 0.0, 18.78], [-13.66, 2.76, 18.78], [0.0, 2.76, 18.78], [-13.68, 1.42, 20.27], [-13.65, 4.18, 20.16], [-15.6, 2.75, 21.51], [-13.65, 5.52, 21.52], [-0.01, 5.47, 21.58], [-13.69, 3.97, 22.87], [-13.76, 1.19, 23.16], [-15.59, 5.45, 24.34], [-13.6, 2.77, 24.21], [-0.03, 2.73, 24.4], [-13.43, 4.3, 25.51], [-6.6, 4.26, 38.12], [-2.08, 1.5, 38.13], [-4.74, 2.32, 37.15], [-3.94, 5.08, 37.15], [-5.89, 0.47, 36.91], [-2.78, 3.23, 36.9], [-6.61, 4.55, 35.53], [-2.03, 1.79, 35.53], [-4.62, 0.85, 34.73], [-4.01, 3.61, 34.73], [-5.43, 4.82, 33.52], [-3.22, 2.06, 33.51], [-6.44, 2.92, 33.22], [-2.21, 0.16, 33.22], [-3.98, 3.7, 32.05], [-4.66, 0.94, 32.05], [-2.22, 1.73, 30.82], [-6.45, 4.53, 30.81], [-3.25, 5.32, 30.68], [-5.42, 2.62, 30.71], [-3.97, 3.75, 29.43], [-4.74, 1.04, 29.42], [-2.29, 0.22, 28.28], [-6.55, 2.98, 28.34], [-2.5, 4.23, 26.83], [-5.68, 1.24, 27.52], [-3.95, 2.2, 26.97], [-4.82, 4.92, 27.15], [-11.81, 4.26, 38.12], [-7.28, 1.5, 38.13], [-9.94, 2.32, 37.15], [-9.14, 5.08, 37.15], [-11.09, 0.47, 36.91], [-7.98, 3.23, 36.9], [-11.81, 4.55, 35.53], [-7.23, 1.79, 35.53], [-9.83, 0.85, 34.73], [-9.22, 3.61, 34.73], [-10.63, 4.82, 33.52], [-8.42, 2.06, 33.51], [-11.64, 2.92, 33.22], [-7.41, 0.16, 33.22], [-9.19, 3.7, 32.05], [-9.87, 0.94, 32.05], [-7.43, 1.77, 30.82], [-11.69, 4.51, 30.76], [-8.42, 5.38, 30.77], [-10.7, 2.6, 30.86], [-9.24, 3.88, 29.47], [-10.08, 1.11, 29.44], [-7.37, 0.26, 28.34], [-11.95, 3.03, 28.12], [-8.22, 4.02, 27.69], [-10.97, 1.32, 27.54], [-9.06, 2.19, 27.13], [-10.05, 5.01, 27.15], [-1.4, 4.26, 38.12], [-12.48, 1.5, 38.13], [-15.14, 2.32, 37.15], [-14.34, 5.08, 37.15], [-0.69, 0.47, 36.91], [-13.19, 3.23, 36.9], [-1.41, 4.55, 35.53], [-12.43, 1.79, 35.53], [-15.03, 0.85, 34.73], [-14.42, 3.61, 34.73], [-0.23, 4.82, 33.52], [-13.62, 2.06, 33.51], [-1.23, 2.92, 33.22], [-12.61, 0.16, 33.22], [-14.39, 3.7, 32.05], [-15.07, 0.94, 32.05], [-12.66, 1.74, 30.76], [-1.26, 4.5, 30.79], [-13.67, 5.34, 30.67], [-0.22, 2.62, 30.77], [-14.33, 3.74, 29.44], [-15.22, 1.06, 29.46], [-12.66, 0.23, 28.17], [-1.55, 2.96, 28.28], [-13.4, 4.18, 26.86], [-0.63, 1.28, 27.57], [-14.4, 2.12, 27.07], [-15.45, 4.89, 27.35]], "largest_force_eV_per_A": 0.021}, "notes_on_the_results": {"warnings": ["SrTiO₃'s bare levels, and so the dipole, are those of its partly filled plane, and may be far from a real surface's. So may the line-up, where the crystals hardly bond.", "The Fermi level has reached r²SCAN's own conduction band, whose carriers hold it back, so the barriers are less sure. The edges are read just behind the relaxed atoms."]}, "run_times": ["structure search with the learned potential PET-MAD and D3 (224 atoms): 539 s on 16 vCPUs (Intel Xeon).", "r²SCAN+rVV10 potentials and edges of a bulk crystal in our DFT code (5 atoms): 4 s on 16 vCPUs (AMD EPYC).", "HSE06 band edges of a bulk crystal in our DFT code (5 atoms): 5 s on 16 vCPUs (Intel Xeon).", "r²SCAN+rVV10 relaxation of a slab in our DFT code, 7 runs (84 to 224 atoms): 160 to 1,827 s each on 16 vCPUs (Intel Xeon).", "r²SCAN+rVV10 single point of a slab in our DFT code, 7 runs (84 to 224 atoms): 104 to 1,542 s each on 16 vCPUs (Intel Xeon)."]}